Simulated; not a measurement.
{"material": "F-43m BN(110) on F-43m YPtSb(110)", "family": "junctions of semiconductors and insulators", "design": {"substrate": "YPtSb", "film": "BN F-43m", "fit": 1}, "method": "One abrupt interface between two stoichiometric slabs in vacuum, at 0 K, with the film strained to the substrate. Each crystal was relaxed beforehand in r²SCAN+rVV10 in VASP. The learned potential PET-MAD ranked its faces and endings, and with D3 chose the arrangement, and but for a ferromagnet set the film's thinning and inner displacements and each slab's far face, which DFT holds as they are. r²SCAN+rVV10 in our DFT code (PAW, 480 eV, dipole correction) relaxed up to 6 Å on each side of the interface, and the same atoms of each slab alone, for up to three pairs of endings. The values are those of the pair with the highest work of separation less what its two cuts cost in the potential. Band edges are those of the unstrained bulk crystals in HSE06, plus any spin–orbit shift from r²SCAN in VASP, lined up by the atoms' potentials in each slab's middle, and followed to the interface along any field there.", "check_against_measurements": {"summary": "The valence offsets were compared with published measurements on 103 pairs, whatever face was measured, and the conduction offsets on 40, many of them derived from measured gaps. They were 0.91 and 0.93 eV off (root mean square). Half of the valence offsets were within 0.38 eV, but 19 missed by over 1 eV, and the worst by 3.9 eV. Sorted afterwards, those with a face that is said to be made neutral by a partly filled plane, or with a warning of a field, did no better than predicting no change, and those with a gap of over 6 eV were about 1.2 eV off. The work and the dipole are unchecked. About a fifth of the library was added after this comparison: most of its magnets, ordered alloys and semimetals, every crystal of over 24 atoms, and those with Pr, Nd or a noble gas.", "properties": {"valence offset": {"bar": "missed, with a mean error in a change of 0.92 eV, against a bar of 0.35 and 1.76 for predicting no change", "least_change_taken_as_resolved": "0.95 eV"}, "conduction offset": {"bar": "missed, with a mean error in a change of 0.70 eV, against a bar of 0.35 and 1.42 for predicting no change", "least_change_taken_as_resolved": "0.95 eV"}}}, "known_limit": "Our DFT code often warns that a k-mesh, which is shifted off Γ, lacks the crystal's symmetry. For 107 bulk crystals with that warning, the HSE06 gaps were within 0.1 eV of VASP's. Its effect on the slabs is untested.", "warnings": ["Nothing tests whether the two crystals would react, or whether this interface could be grown. Other faces, endings or oxygen contents can give very different values."], "substrate": {"formula": "YPtSb", "space_group": "F-43m", "lattice_lengths_A": [6.566, 6.566, 6.566], "face": "(110)", "cells_in_the_ending": 1, "outer_planes_before_relaxing": "YPtSb, YPtSb at 2.3 Å", "hse06_gap_eV": 0.64, "spin_orbit_coupling_included": true, "bare_ionisation_energy_eV": 3.65, "bare_electron_affinity_eV": 3.01}, "film": {"formula": "BN", "space_group": "F-43m", "lattice_lengths_A": [3.611, 3.611, 3.611], "face": "(110)", "cells_in_the_ending": 1, "outer_planes_before_relaxing": "BN, BN at 1.3 Å, BN at 2.6 Å", "hse06_gap_eV": 5.79, "spin_orbit_coupling_included": false, "bare_ionisation_energy_eV": 8.15, "bare_electron_affinity_eV": 2.36}, "fit": "3 cells of BN(110) on 1 of YPtSb(110), with [1-1-2] along [1-10], in 30.5 Å² and 96 atoms; the film is strained by +5.0% and +5.0% in the plane and −0.9% along its normal", "values": {"valence_offset_eV": -3.37, "conduction_offset_eV": 1.78, "work_of_separation_J_per_m2": 1.26, "shortest_distance_across_A": 2.31, "interface_dipole_eV": 1.13, "alignment": "straddling (type I), with the lower conduction edge in YPtSb and the higher valence edge in YPtSb"}, "standard_errors": {}, "definitions": {"valence_offset_eV": "The film's valence edge less the substrate's.", "conduction_offset_eV": "The film's conduction edge less the substrate's.", "work_of_separation_J_per_m2": "The energy to part the interface into two relaxed slabs, with the film still strained.", "shortest_distance_across_A": "The shortest distance between an atom of the substrate and one of the film.", "interface_dipole_eV": "How far joining raises the film's levels against the substrate's, from where a common vacuum level puts them."}, "search": ["the learned potential PET-MAD, with D3's dispersion, relaxed 32 placings, and has a work of separation of 1.14 J/m² for this one", "YPtSb ends, before relaxing and in one cell of its face, in YPtSb, YPtSb at 2.3 Å", "BN ends, before relaxing and in one cell of its face, in BN, BN at 1.3 Å, BN at 2.6 Å"], "other_endings": [], "bonding": "shortest distance across 2.31 Å (N–Y, the film's atom first); contacts within 1.17 times their covalent radii and 0.7 Å of both atoms' shortest: N–Y 6.6 per nm² at 2.31–2.99 Å, B–Pt 3.3 per nm² at 2.41 Å, B–Sb 3.3 per nm² at 2.49 Å, B–Y 3.3 per nm² at 2.78 Å", "structure": {"cell_A": [[4.643, 0.0, 0.0], [0.0, 6.566, 0.0], [0.0, 0.0, 50.4]], "symbols": "Y Pt Sb Y Pt Sb Y Pt Sb Y Pt Sb Y Pt Sb Y Pt Sb Y Pt Sb Y Pt Sb Y Pt Sb Y Pt Sb B N B N B N B N B N B N B N B N B N B N B N B N B N B N B N B N B N B N B N B N B N B N B N B N B N B N B N B N B N B N B N B N B N", "substrate_atoms": 30, "positions_from_the_learned_potential_A": [[2.32, 3.27, 7.39], [0.0, 4.96, 7.59], [2.32, 6.56, 7.29], [0.0, 0.02, 9.71], [2.32, 1.68, 9.69], [4.64, 3.27, 9.72], [2.32, 3.28, 12.03], [0.0, 4.92, 12.03], [2.32, 0.0, 12.03], [0.0, 6.57, 14.35], [2.32, 1.64, 14.35], [0.0, 3.28, 14.35], [2.32, 3.28, 16.68], [0.0, 4.92, 16.68], [2.32, 0.0, 16.68], [0.0, 0.0, 19.0], [2.32, 1.64, 19.0], [0.0, 3.28, 19.0], [2.32, 3.28, 21.32], [0.0, 4.92, 21.32], [2.32, 6.57, 21.32], [0.0, 0.0, 23.64], [2.32, 1.64, 23.64], [0.0, 3.28, 23.64], [2.33, 3.31, 25.93], [4.64, 4.97, 25.98], [2.31, 6.54, 25.95], [4.59, 6.55, 28.36], [2.32, 1.64, 28.09], [0.04, 3.21, 28.21], [1.05, 6.32, 42.91], [1.3, 1.23, 43.11], [0.44, 1.83, 41.96], [3.56, 1.26, 41.96], [2.76, 1.83, 40.62], [1.21, 1.28, 40.63], [0.45, 1.82, 39.38], [3.53, 1.28, 39.38], [1.22, 6.2, 38.11], [1.21, 1.28, 38.11], [0.45, 1.82, 36.85], [3.53, 1.28, 36.85], [2.77, 1.82, 35.58], [1.21, 1.28, 35.58], [0.45, 1.82, 34.32], [3.53, 1.28, 34.32], [2.76, 1.84, 33.07], [1.21, 1.28, 33.06], [0.43, 1.84, 31.76], [3.56, 1.27, 31.74], [2.62, 1.95, 30.7], [1.29, 1.18, 30.58], [2.6, 1.94, 42.91], [2.84, 3.41, 43.11], [1.99, 4.02, 41.96], [0.47, 3.45, 41.96], [4.31, 4.02, 40.62], [2.76, 3.47, 40.63], [1.99, 4.01, 39.38], [0.44, 3.47, 39.38], [2.77, 1.82, 38.11], [2.76, 3.47, 38.11], [1.99, 4.01, 36.85], [0.44, 3.47, 36.85], [4.31, 4.01, 35.58], [2.76, 3.47, 35.58], [1.99, 4.01, 34.32], [0.44, 3.47, 34.32], [4.31, 4.0, 33.06], [2.76, 3.46, 33.07], [2.0, 3.99, 31.76], [0.46, 3.45, 31.74], [4.2, 4.06, 30.58], [2.8, 3.43, 30.63], [4.15, 4.13, 42.91], [4.39, 5.6, 43.11], [3.54, 6.21, 41.96], [2.02, 5.64, 41.96], [1.21, 6.21, 40.62], [4.31, 5.66, 40.63], [3.54, 6.2, 39.38], [1.99, 5.66, 39.38], [4.31, 4.01, 38.11], [4.31, 5.66, 38.11], [3.54, 6.2, 36.85], [1.99, 5.66, 36.85], [1.22, 6.2, 35.58], [4.31, 5.66, 35.58], [3.54, 6.2, 34.32], [1.99, 5.66, 34.32], [1.21, 6.21, 33.1], [4.31, 5.66, 33.06], [3.56, 6.21, 31.77], [2.04, 5.63, 31.77], [1.1, 6.3, 30.86], [4.41, 5.65, 30.57]], "relaxed_positions_A": [[2.32, 3.27, 7.39], [0.0, 4.96, 7.59], [2.32, 6.56, 7.29], [0.0, 0.02, 9.71], [2.32, 1.68, 9.69], [4.64, 3.27, 9.72], [2.32, 3.28, 12.03], [0.0, 4.92, 12.03], [2.32, 0.0, 12.03], [0.0, 6.57, 14.35], [2.32, 1.64, 14.35], [0.0, 3.28, 14.35], [2.32, 3.28, 16.68], [0.0, 4.92, 16.68], [2.32, 0.0, 16.68], [0.0, 0.0, 19.0], [2.32, 1.64, 19.0], [0.0, 3.28, 19.0], [2.32, 3.28, 21.32], [0.0, 4.92, 21.32], [2.32, 6.57, 21.32], [0.0, 0.0, 23.64], [2.32, 1.64, 23.64], [0.0, 3.28, 23.64], [2.32, 3.25, 25.96], [4.64, 4.93, 25.94], [2.3, 6.53, 25.97], [4.56, 6.54, 28.3], [2.32, 1.58, 28.24], [0.03, 3.24, 28.2], [1.19, 6.47, 42.82], [1.43, 1.38, 43.02], [0.57, 1.98, 41.87], [3.7, 1.41, 41.86], [2.89, 1.98, 40.53], [1.34, 1.43, 40.54], [0.58, 1.97, 39.28], [3.67, 1.43, 39.28], [1.35, 6.35, 38.02], [1.34, 1.43, 38.02], [0.58, 1.97, 36.76], [3.67, 1.43, 36.76], [2.9, 1.97, 35.49], [1.34, 1.43, 35.49], [0.58, 1.97, 34.23], [3.67, 1.43, 34.23], [2.89, 1.99, 32.97], [1.34, 1.44, 32.96], [0.54, 2.01, 31.66], [3.68, 1.43, 31.65], [2.76, 2.1, 30.55], [1.42, 1.34, 30.5], [2.73, 2.09, 42.82], [2.97, 3.56, 43.02], [2.12, 4.17, 41.87], [0.6, 3.6, 41.86], [4.44, 4.17, 40.53], [2.89, 3.62, 40.54], [2.12, 4.16, 39.28], [0.57, 3.62, 39.28], [2.9, 1.97, 38.02], [2.89, 3.62, 38.02], [2.12, 4.16, 36.76], [0.57, 3.62, 36.76], [4.45, 4.16, 35.49], [2.89, 3.62, 35.49], [2.12, 4.16, 34.23], [0.57, 3.62, 34.23], [4.44, 4.15, 32.96], [2.88, 3.62, 32.99], [2.12, 4.15, 31.67], [0.57, 3.6, 31.66], [4.32, 4.19, 30.47], [2.9, 3.6, 30.54], [4.28, 4.28, 42.82], [4.52, 5.75, 43.02], [3.67, 6.36, 41.87], [2.15, 5.79, 41.86], [1.34, 6.36, 40.53], [4.44, 5.81, 40.54], [3.67, 6.35, 39.28], [2.12, 5.81, 39.28], [4.45, 4.16, 38.02], [4.44, 5.81, 38.02], [3.67, 6.35, 36.76], [2.12, 5.81, 36.76], [1.35, 6.35, 35.49], [4.44, 5.81, 35.49], [3.67, 6.35, 34.23], [2.12, 5.81, 34.23], [1.34, 6.36, 32.99], [4.44, 5.81, 32.97], [3.69, 6.37, 31.67], [2.16, 5.79, 31.69], [1.24, 6.45, 30.74], [4.54, 5.79, 30.48]], "largest_force_eV_per_A": 0.052}, "run_times": ["structure search with the learned potential PET-MAD and D3 (96 atoms): 396 s on 16 vCPUs (AMD EPYC).", "r²SCAN+rVV10 potentials and edges of a bulk crystal in our DFT code, 2 runs (2 to 3 atoms): 5 to 6 s each on 16 vCPUs (AMD EPYC).", "HSE06 band edges of a bulk crystal in our DFT code, 2 runs (2 to 3 atoms): 6 to 9 s each on 16 vCPUs (AMD EPYC).", "r²SCAN+rVV10 relaxation of a slab in our DFT code, 4 runs (30 to 96 atoms): 47 to 671 s each on 16 vCPUs (AMD EPYC).", "r²SCAN+rVV10 single point of a slab in our DFT code, 3 runs (30 to 96 atoms): 23 to 223 s each on 16 vCPUs (AMD EPYC, Intel Xeon)."]}